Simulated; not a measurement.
{"material": "C2/c Ta₂O₅(100) on P-3m1 CaMg₂As₂(0001)", "family": "junctions of semiconductors and insulators", "design": {"substrate": "CaMg2As2", "film": "Ta2O5", "fit": 1}, "method": "One abrupt interface between two stoichiometric slabs in vacuum, at 0 K, with the film strained to the substrate. Indices are on the axes of each space group's standard setting. Each crystal was relaxed beforehand in r²SCAN+rVV10 in VASP. The learned potential PET-MAD ranked its faces and endings, and with D3 chose the arrangement, and but for magnetic metals and some other magnets set the film's thinning and inner displacements and each slab's far face, which DFT holds as they are. r²SCAN+rVV10 in our DFT code (PAW, 480 eV, dipole correction) relaxed up to 6 Å on each side of the interface, and the same atoms of each slab alone, for up to three pairs of endings. The values are those of the pair with the highest work of separation less the cost of its two cuts, which is the potential's less what the bare slabs gain in DFT. Band edges are those of the unstrained bulk crystals in HSE06, plus any spin–orbit shift from r²SCAN in VASP, lined up by the atoms' potentials in each slab's middle, and followed to the interface along any field there.", "check_against_measurements": {"summary": "The valence offsets were compared with published measurements on 103 pairs, whatever face was measured, and the conduction offsets on 40, many of them derived from measured gaps. They were 0.91 and 0.93 eV off (root mean square). Half of the valence offsets were within 0.38 eV, but 19 missed by over 1 eV, and the worst by 3.9 eV. Sorted afterwards, those with a face that is said to be made neutral by a partly filled plane, or with a warning of a field, did no better than predicting no change, and those with a gap of over 6 eV were about 1.2 eV off. The work and the dipole are unchecked. About a fifth of the library was added after this comparison: most of its magnets, ordered alloys and semimetals, every crystal of over 24 atoms, and those with Pr, Nd or a noble gas.", "properties": {"valence offset": {"bar": "missed, with a mean error in a change of 0.92 eV, against a bar of 0.35 and 1.76 for predicting no change", "least_change_taken_as_resolved": "0.95 eV"}, "conduction offset": {"bar": "missed, with a mean error in a change of 0.70 eV, against a bar of 0.35 and 1.42 for predicting no change", "least_change_taken_as_resolved": "0.95 eV"}}}, "known_limit": "Our DFT code often warns that a k-mesh, which is shifted off Γ, lacks the crystal's symmetry. For 107 bulk crystals with that warning, the HSE06 gaps were within 0.1 eV of VASP's. Its effect on the slabs is untested.", "warnings": ["This is the B form of Ta₂O₅, which is made under pressure, and not the form of usual films.", "Nothing tests how far the two crystals would react in time, or whether this interface could be grown. Other faces, endings or oxygen contents can give very different values."], "substrate": {"formula": "CaMg2As2", "space_group": "P-3m1", "lattice_lengths_A": [4.335, 4.335, 7.099], "face": "(0001)", "cells_in_the_ending": 1, "outer_planes_before_relaxing": "Mg, As at 0.8 Å, Ca at 2.6 Å", "on_the_relaxed_bare_face": "each element's outermost atom lies at a depth of 0.0 Å for Mg, 0.6 Å for As and 2.5 Å for Ca", "hse06_gap_eV": 1.84, "r2scan_rvv10_gap_without_spin_orbit_coupling_eV": 1.64, "spin_orbit_coupling_included": true, "bare_ionisation_energy_eV": 3.96, "bare_electron_affinity_eV": 2.11}, "film": {"formula": "Ta2O5", "space_group": "C2/c", "lattice_lengths_A": [12.798, 4.838, 5.511], "face": "(100)", "cells_in_the_ending": 1, "outer_planes_before_relaxing": "O₂, Ta₂ at 0.8 Å, O₂ at 1.2 Å, O₂ at 2.5 Å", "on_the_relaxed_bare_face": "each element's outermost atom lies at a depth of 0.0 Å for O and 0.7 Å for Ta", "note": "The lattice lengths are the unstrained crystal's, and the bare levels the strained film's.", "hse06_gap_eV": 4.69, "r2scan_rvv10_gap_without_spin_orbit_coupling_eV": 3.68, "spin_orbit_coupling_included": true, "bare_ionisation_energy_eV": 8.68, "bare_electron_affinity_eV": 3.99}, "fit": "4 cells of Ta₂O₅(100) on 7 of CaMg₂As₂(0001), with [02-1] along [5-4-10], in 113.9 Å² and 273 atoms; the film is strained by +4.1% and +2.7% in the plane and −2.1% along its normal", "values": {"valence_offset_eV": -3.91, "conduction_offset_eV": -1.06, "work_of_separation_J_per_m2": 1.23, "shortest_distance_across_A": 1.98, "interface_dipole_eV": 0.82, "alignment": "staggered (type II), with the lower conduction edge in Ta₂O₅ and the higher valence edge in CaMg₂As₂"}, "standard_errors": {}, "definitions": {"valence_offset_eV": "The film's valence edge less the substrate's.", "conduction_offset_eV": "The film's conduction edge less the substrate's.", "work_of_separation_J_per_m2": "The energy to part the interface into two relaxed slabs, with the film still strained.", "shortest_distance_across_A": "The shortest distance between an atom of the substrate and one of the film.", "interface_dipole_eV": "How far joining raises the film's levels against the substrate's, from where a common vacuum level puts them."}, "search": ["the learned potential PET-MAD, with D3's dispersion, relaxed 32 placings, and has a work of separation of 1.30 J/m² for this one", "CaMg₂As₂ ends, before relaxing and in one cell of its face, in Mg, As at 0.8 Å, Ca at 2.6 Å", "Ta₂O₅ ends, before relaxing and in one cell of its face, in O₂, Ta₂ at 0.8 Å, O₂ at 1.2 Å, O₂ at 2.5 Å"], "other_endings": [], "bonding": "shortest distance across 1.98 Å (O–Mg, the film's atom first); contacts within 1.17 times their covalent radii and 0.7 Å of both atoms' shortest: O–Mg 11.4 per nm² at 1.98–2.40 Å, Ta–As 5.3 per nm² at 2.82–3.27 Å", "structure": {"cell_A": [[-2.168, 11.264, 0.0], [-8.671, -7.509, 0.0], [0.0, 0.0, 51.2]], "symbols": "Mg As Ca As Mg Mg As Ca As Mg Mg As Ca As Mg Mg As Ca As Mg Mg As Ca As Mg Mg As Ca As Mg Mg As Ca As Mg Mg As Ca As Mg Mg As Ca As Mg Mg As Ca As Mg Mg As Ca As Mg Mg As Ca As Mg Mg As Ca As Mg Mg As Ca As Mg Mg As Ca As Mg Mg As Ca As Mg Mg As Ca As Mg Mg As Ca As Mg Mg As Ca As Mg Mg As Ca As Mg Mg As Ca As Mg O O Ta Ta O O O O O O Ta Ta O O O O Ta Ta O O O O O O Ta Ta O O O O Ta Ta O O O O O O Ta Ta O O O O Ta Ta O O O O O O Ta Ta O O O O Ta Ta O O O O O O Ta Ta O O O O Ta Ta O O O O O O Ta Ta O O O O Ta Ta O O O O O O Ta Ta O O O O Ta Ta O O O O O O Ta Ta O O O O Ta Ta O O O O O O Ta Ta O O O O Ta Ta O O O O O O Ta Ta O O O O Ta Ta O O O O O O Ta Ta O O O O Ta Ta O O O O O O Ta Ta O O", "substrate_atoms": 105, "positions_from_the_learned_potential_A": [[-4.34, -2.5, 6.65], [-6.5, -1.25, 7.27], [-6.5, -3.75, 9.11], [-4.34, -2.5, 10.85], [-6.5, -1.25, 11.67], [-4.34, -2.5, 13.57], [-6.5, -1.25, 14.39], [-6.5, -3.75, 16.17], [-4.34, -2.5, 17.95], [-6.5, -1.25, 18.77], [-4.34, -2.5, 20.67], [-6.5, -1.26, 21.46], [-6.5, -3.75, 23.3], [-4.42, -2.52, 25.01], [-6.53, -1.26, 26.12], [-6.51, 1.26, 6.65], [-8.67, 2.51, 7.27], [-8.67, 0.0, 9.11], [-6.5, 1.25, 10.85], [-8.67, 2.5, 11.67], [-6.5, 1.25, 13.57], [-8.67, 2.5, 14.39], [-8.67, -0.0, 16.17], [-6.5, 1.25, 17.95], [-8.67, 2.5, 18.77], [-6.5, 1.25, 20.67], [-8.65, 2.49, 21.43], [-8.57, -0.02, 23.26], [-6.41, 1.3, 25.09], [-8.74, 2.05, 26.14], [-2.17, 1.26, 6.65], [-4.34, 2.51, 7.27], [-4.33, 0.0, 9.11], [-2.17, 1.25, 10.85], [-4.34, 2.5, 11.67], [-2.17, 1.25, 13.57], [-4.34, 2.5, 14.39], [-4.34, -0.0, 16.17], [-2.17, 1.25, 17.95], [-4.34, 2.5, 18.77], [-2.17, 1.25, 20.67], [-4.33, 2.51, 21.47], [-4.4, 0.06, 23.34], [-2.32, 1.34, 25.16], [-4.43, 2.9, 25.96], [-4.34, 5.01, 6.65], [-6.5, 6.26, 7.27], [-6.5, 3.76, 9.11], [-4.34, 5.01, 10.85], [-6.5, 6.26, 11.67], [-4.34, 5.01, 13.57], [-6.5, 6.26, 14.39], [-6.5, 3.75, 16.17], [-4.34, 5.01, 17.95], [-6.5, 6.26, 18.77], [-4.34, 5.01, 20.67], [-6.53, 6.25, 21.44], [-6.54, 3.74, 23.3], [-4.48, 5.23, 24.87], [-6.74, 6.33, 26.1], [-8.67, 5.01, 6.65], [-8.67, -5.0, 7.27], [-8.67, -7.5, 9.11], [-8.67, 5.01, 10.85], [-8.67, -5.01, 11.67], [-8.67, 5.01, 13.57], [-8.67, -5.01, 14.39], [0.0, 0.0, 16.17], [-8.67, 5.01, 17.95], [-8.67, -5.01, 18.77], [-8.67, 5.01, 20.67], [-8.67, -5.01, 21.49], [-10.74, 3.72, 23.2], [-8.65, 4.69, 25.06], [-8.66, -5.17, 25.61], [-8.67, -2.5, 6.65], [-2.17, 6.26, 7.27], [-2.16, 3.76, 9.11], [-8.67, -2.5, 10.85], [-2.17, 6.26, 11.67], [-8.67, -2.5, 13.57], [-2.17, 6.26, 14.39], [-2.17, 3.75, 16.17], [-8.67, -2.5, 17.95], [-2.17, 6.26, 18.77], [-8.67, -2.5, 20.67], [-2.16, 6.24, 21.45], [-2.19, 3.76, 23.29], [-8.61, -2.52, 25.08], [-2.28, 6.31, 25.56], [-2.17, 8.77, 6.65], [-2.17, -1.25, 7.27], [-4.33, 7.51, 9.11], [-2.17, 8.76, 10.85], [-2.17, -1.25, 11.67], [-2.17, 8.76, 13.57], [-2.17, -1.25, 14.39], [-4.34, 7.51, 16.17], [-2.17, 8.76, 17.95], [-2.17, -1.25, 18.77], [-2.17, 8.76, 20.67], [-2.18, -1.23, 21.46], [-4.41, 7.52, 23.14], [-2.15, 8.73, 24.57], [-2.15, -1.32, 25.44], [-5.73, 4.86, 44.54], [-4.64, -0.76, 44.55], [-4.76, 3.31, 43.86], [-2.92, -0.16, 43.86], [-3.8, 1.59, 43.9], [-6.52, 2.49, 43.9], [-3.12, -0.64, 42.05], [-4.61, 3.82, 42.05], [-4.35, 1.5, 40.7], [-1.49, 1.02, 40.69], [-3.27, 0.1, 40.3], [-5.18, 3.33, 40.3], [-7.17, 0.45, 39.55], [-3.05, 3.6, 39.55], [-2.79, 0.88, 38.44], [-5.28, 2.42, 38.45], [-6.69, 1.24, 37.69], [-3.16, 2.69, 37.68], [-5.61, -0.17, 37.3], [-1.43, 3.09, 37.3], [-3.84, 2.18, 35.96], [-6.88, 2.02, 35.96], [-5.1, 4.38, 34.62], [-3.86, -0.76, 34.62], [-4.01, 2.97, 34.23], [-2.13, -0.36, 34.24], [-2.5, 1.46, 33.48], [-5.43, 1.79, 33.47], [-3.53, 3.77, 32.32], [-2.25, -1.27, 32.34], [-2.02, 2.22, 31.62], [-5.53, 0.88, 31.57], [-6.33, 2.72, 31.21], [-3.8, 1.3, 31.2], [-6.13, 0.53, 29.77], [-2.19, 2.94, 29.83], [-1.72, 0.59, 28.46], [-4.38, 1.96, 27.94], [-6.03, 1.06, 27.93], [-2.31, 2.32, 28.05], [-4.97, -0.5, 27.41], [-6.09, 4.77, 27.5], [-7.36, 0.16, 44.54], [-8.44, 5.81, 44.55], [-6.38, -1.38, 43.86], [-6.72, 6.41, 43.86], [-5.43, -3.11, 43.9], [-8.15, -2.2, 43.9], [-6.91, 5.93, 42.05], [-6.24, -0.87, 42.05], [-5.98, -3.19, 40.7], [-5.28, 7.59, 40.69], [-7.06, 6.67, 40.3], [-6.81, -1.36, 40.3], [-8.8, -4.25, 39.55], [-4.68, -1.1, 39.55], [-4.41, -3.82, 38.44], [-6.91, -2.27, 38.45], [-8.32, -3.45, 37.69], [-4.79, -2.0, 37.68], [-7.23, -4.87, 37.3], [-3.05, -1.6, 37.3], [-5.46, -2.51, 35.96], [-8.5, -2.67, 35.96], [-6.73, -0.32, 34.62], [-7.65, 5.81, 34.62], [-5.64, -1.73, 34.23], [-5.92, 6.21, 34.24], [-4.12, -3.24, 33.48], [-7.05, -2.9, 33.47], [-5.16, -0.94, 32.31], [-6.01, 5.3, 32.33], [-3.66, -2.45, 31.58], [-7.13, -3.83, 31.68], [-7.95, -1.99, 31.23], [-5.42, -3.4, 31.22], [-7.72, -4.36, 29.92], [-3.8, -1.86, 29.72], [-5.55, 7.23, 27.76], [-6.06, -2.61, 27.99], [-7.64, -3.65, 28.21], [-4.07, -2.21, 27.87], [-6.34, -5.04, 27.58], [-7.77, -0.08, 27.45], [-4.11, 9.55, 44.54], [-3.02, 3.94, 44.55], [-3.13, 8.01, 43.86], [-1.3, 4.54, 43.86], [-2.17, 6.28, 43.9], [-4.9, 7.18, 43.9], [-1.49, 4.05, 42.05], [-2.98, 8.51, 42.05], [-2.73, 6.2, 40.7], [-8.53, -1.79, 40.69], [-1.64, 4.79, 40.3], [-3.56, 8.03, 40.3], [-5.54, 5.14, 39.55], [-10.1, 0.78, 39.55], [-1.16, 5.57, 38.44], [-3.66, 7.11, 38.45], [-5.07, 5.93, 37.69], [-1.53, 7.38, 37.68], [-3.98, 4.52, 37.3], [-8.47, 0.28, 37.3], [-2.21, 6.87, 35.96], [-5.25, 6.72, 35.96], [-3.48, 9.07, 34.62], [-2.23, 3.93, 34.62], [-2.39, 7.66, 34.23], [-9.17, -3.18, 34.24], [-9.54, -1.36, 33.48], [-3.8, 6.48, 33.47], [-1.88, 8.45, 32.38], [-9.28, -4.09, 32.35], [-9.04, -0.61, 31.69], [-3.89, 5.59, 31.58], [-4.73, 7.4, 31.22], [-2.16, 6.01, 31.23], [-4.36, 5.23, 29.72], [-9.27, 0.23, 29.96], [-8.88, -2.2, 28.54], [-2.6, 6.57, 27.62], [-4.34, 5.55, 27.86], [-9.46, -0.4, 28.24], [-3.22, 4.02, 27.43], [-2.16, -1.66, 27.39], [-8.98, -4.53, 44.54], [-10.06, 1.12, 44.55], [-8.01, -6.07, 43.86], [-8.34, 1.72, 43.86], [-9.22, 3.46, 43.9], [-1.1, 0.61, 43.9], [-8.54, 1.24, 42.05], [-7.86, -5.57, 42.05], [-9.77, 3.38, 40.7], [-6.91, 2.9, 40.69], [-8.69, 1.98, 40.3], [-8.43, -6.05, 40.3], [-1.75, -1.43, 39.55], [-8.47, 5.47, 39.55], [-8.21, 2.75, 38.44], [-8.53, -6.97, 38.45], [-1.27, -0.64, 37.69], [-8.58, 4.57, 37.68], [-2.36, 9.21, 37.3], [-6.85, 4.97, 37.3], [-9.26, 4.06, 35.96], [-1.46, 0.15, 35.96], [-8.35, -5.01, 34.62], [-9.28, 1.11, 34.62], [-9.43, 4.84, 34.23], [-7.55, 1.52, 34.24], [-7.92, 3.33, 33.48], [-2.17, 11.18, 33.47], [-6.77, -5.64, 32.36], [-7.63, 0.61, 32.35], [-7.42, 4.11, 31.64], [-2.25, 10.26, 31.7], [-0.93, 0.81, 31.22], [-9.23, 3.17, 31.22], [-2.91, 9.59, 29.99], [-7.62, 4.82, 29.87], [-7.41, 2.54, 27.88], [-9.87, 3.92, 28.22], [-2.73, 10.27, 28.3], [-8.0, 4.41, 28.07], [-10.1, 1.43, 27.62], [-9.17, -4.7, 27.5]], "relaxed_positions_A": [[-4.34, -2.5, 6.65], [-6.5, -1.25, 7.27], [-6.5, -3.75, 9.11], [-4.34, -2.5, 10.85], [-6.5, -1.25, 11.67], [-4.34, -2.5, 13.57], [-6.5, -1.25, 14.39], [-6.5, -3.75, 16.17], [-4.34, -2.5, 17.95], [-6.5, -1.25, 18.77], [-4.34, -2.5, 20.67], [-6.5, -1.26, 21.5], [-6.5, -3.74, 23.3], [-4.42, -2.51, 25.07], [-6.52, -1.22, 26.12], [-6.51, 1.26, 6.65], [-8.67, 2.51, 7.27], [-8.67, 0.0, 9.11], [-6.5, 1.25, 10.85], [-8.67, 2.5, 11.67], [-6.5, 1.25, 13.57], [-8.67, 2.5, 14.39], [-8.67, 0.0, 16.17], [-6.5, 1.25, 17.95], [-8.67, 2.5, 18.77], [-6.5, 1.25, 20.67], [-8.64, 2.5, 21.45], [-8.59, 0.0, 23.25], [-6.38, 1.31, 25.12], [-8.76, 2.04, 26.16], [-2.17, 1.26, 6.65], [-4.34, 2.51, 7.27], [-4.33, 0.0, 9.11], [-2.17, 1.25, 10.85], [-4.34, 2.5, 11.67], [-2.17, 1.25, 13.57], [-4.34, 2.5, 14.39], [-4.34, 0.0, 16.17], [-2.17, 1.25, 17.95], [-4.34, 2.5, 18.77], [-2.17, 1.25, 20.67], [-4.33, 2.51, 21.51], [-4.4, 0.06, 23.31], [-2.31, 1.34, 25.24], [-4.4, 2.87, 25.97], [-4.34, 5.01, 6.65], [-6.5, 6.26, 7.27], [-6.5, 3.76, 9.11], [-4.34, 5.01, 10.85], [-6.5, 6.26, 11.67], [-4.34, 5.01, 13.57], [-6.5, 6.26, 14.39], [-6.5, 3.75, 16.17], [-4.34, 5.01, 17.95], [-6.5, 6.26, 18.77], [-4.34, 5.01, 20.67], [-6.52, 6.26, 21.48], [-6.52, 3.75, 23.3], [-4.48, 5.25, 24.97], [-6.75, 6.32, 26.14], [-8.67, 5.01, 6.65], [-8.67, -5.0, 7.27], [-8.67, -7.5, 9.11], [-8.67, 5.01, 10.85], [-8.67, -5.01, 11.67], [-8.67, 5.01, 13.57], [-8.67, -5.01, 14.39], [0.0, 0.0, 16.17], [-8.67, 5.01, 17.95], [-8.67, -5.01, 18.77], [-8.67, 5.01, 20.67], [-8.66, -5.01, 21.53], [-10.71, 3.69, 23.2], [-8.62, 4.63, 25.13], [-8.61, -5.23, 25.69], [-8.67, -2.5, 6.65], [-2.17, 6.26, 7.27], [-2.16, 3.76, 9.11], [-8.67, -2.5, 10.85], [-2.17, 6.26, 11.67], [-8.67, -2.5, 13.57], [-2.17, 6.26, 14.39], [-2.17, 3.75, 16.17], [-8.67, -2.5, 17.95], [-2.17, 6.26, 18.77], [-8.67, -2.5, 20.67], [-2.16, 6.23, 21.48], [-2.17, 3.74, 23.29], [-8.59, -2.57, 25.22], [-2.25, 6.32, 25.61], [-2.17, 8.77, 6.65], [-2.17, -1.25, 7.27], [-4.33, 7.51, 9.11], [-2.17, 8.76, 10.85], [-2.17, -1.25, 11.67], [-2.17, 8.76, 13.57], [-2.17, -1.25, 14.39], [-4.34, 7.51, 16.17], [-2.17, 8.76, 17.95], [-2.17, -1.25, 18.77], [-2.17, 8.76, 20.67], [-2.18, -1.22, 21.5], [-4.39, 7.52, 23.15], [-2.15, 8.73, 24.64], [-2.13, -1.32, 25.47], [-5.76, 4.86, 44.56], [-4.67, -0.75, 44.56], [-4.78, 3.32, 43.88], [-2.95, -0.15, 43.88], [-3.82, 1.59, 43.92], [-6.55, 2.49, 43.92], [-3.14, -0.64, 42.07], [-4.63, 3.82, 42.07], [-4.38, 1.51, 40.71], [-1.51, 1.03, 40.71], [-3.29, 0.1, 40.31], [-5.21, 3.34, 40.32], [-7.19, 0.45, 39.57], [-3.08, 3.6, 39.56], [-2.81, 0.88, 38.46], [-5.31, 2.42, 38.46], [-6.72, 1.24, 37.71], [-3.18, 2.69, 37.7], [-5.63, -0.17, 37.32], [-1.45, 3.1, 37.31], [-3.86, 2.19, 35.98], [-6.9, 2.03, 35.97], [-5.12, 4.38, 34.64], [-3.88, -0.76, 34.64], [-4.04, 2.97, 34.24], [-2.15, -0.36, 34.25], [-2.52, 1.46, 33.5], [-5.45, 1.79, 33.49], [-3.55, 3.77, 32.35], [-2.28, -1.26, 32.38], [-2.06, 2.24, 31.61], [-5.58, 0.88, 31.57], [-6.36, 2.73, 31.24], [-3.83, 1.3, 31.22], [-6.17, 0.53, 29.81], [-2.2, 2.94, 29.86], [-1.79, 0.56, 28.56], [-4.42, 1.97, 27.94], [-6.07, 1.08, 27.93], [-2.31, 2.28, 28.05], [-5.02, -0.49, 27.48], [-6.14, 4.79, 27.59], [-7.38, 0.17, 44.56], [-8.46, 5.82, 44.56], [-6.41, -1.38, 43.88], [-6.74, 6.42, 43.88], [-5.45, -3.1, 43.92], [-8.17, -2.2, 43.92], [-6.94, 5.93, 42.07], [-6.26, -0.87, 42.07], [-6.0, -3.18, 40.71], [-5.3, 7.6, 40.71], [-7.09, 6.67, 40.31], [-6.83, -1.36, 40.32], [-8.82, -4.24, 39.57], [-4.7, -1.09, 39.56], [-4.44, -3.81, 38.46], [-6.93, -2.27, 38.46], [-8.34, -3.45, 37.71], [-4.81, -2.0, 37.7], [-7.26, -4.86, 37.32], [-3.07, -1.6, 37.31], [-5.48, -2.51, 35.98], [-8.53, -2.67, 35.97], [-6.75, -0.31, 34.64], [-7.68, 5.81, 34.64], [-5.66, -1.72, 34.24], [-5.94, 6.21, 34.25], [-4.15, -3.23, 33.5], [-7.08, -2.9, 33.49], [-5.19, -0.93, 32.34], [-6.04, 5.31, 32.36], [-3.69, -2.43, 31.56], [-7.17, -3.82, 31.67], [-7.97, -1.97, 31.26], [-5.45, -3.39, 31.24], [-7.75, -4.33, 29.93], [-3.82, -1.84, 29.75], [-5.56, 7.24, 27.79], [-6.08, -2.6, 28.03], [-7.69, -3.6, 28.2], [-4.09, -2.22, 27.85], [-6.39, -5.02, 27.6], [-7.8, -0.08, 27.48], [-4.13, 9.55, 44.56], [-3.04, 3.94, 44.56], [-3.15, 8.01, 43.88], [-1.32, 4.54, 43.88], [-2.2, 6.28, 43.92], [-4.92, 7.19, 43.92], [-1.52, 4.06, 42.07], [-3.01, 8.52, 42.07], [-2.75, 6.2, 40.71], [-8.56, -1.79, 40.71], [-1.67, 4.8, 40.31], [-3.58, 8.03, 40.32], [-5.57, 5.15, 39.57], [-10.12, 0.78, 39.56], [-1.19, 5.57, 38.46], [-3.68, 7.12, 38.46], [-5.09, 5.94, 37.71], [-1.56, 7.39, 37.7], [-4.01, 4.53, 37.32], [-8.49, 0.28, 37.31], [-2.23, 6.88, 35.98], [-5.27, 6.72, 35.97], [-3.5, 9.07, 34.64], [-2.26, 3.93, 34.64], [-2.41, 7.66, 34.24], [-9.2, -3.17, 34.25], [-9.57, -1.35, 33.5], [-3.82, 6.49, 33.49], [-1.91, 8.46, 32.42], [-9.3, -4.08, 32.38], [-9.07, -0.59, 31.7], [-3.93, 5.58, 31.57], [-4.76, 7.4, 31.24], [-2.19, 6.03, 31.25], [-4.38, 5.21, 29.75], [-9.28, 0.26, 30.0], [-8.93, -2.19, 28.63], [-2.62, 6.56, 27.66], [-4.35, 5.52, 27.84], [-9.48, -0.39, 28.27], [-3.23, 4.0, 27.5], [-2.2, -1.65, 27.42], [-9.01, -4.53, 44.56], [-10.09, 1.12, 44.56], [-8.03, -6.07, 43.88], [-8.37, 1.72, 43.88], [-9.24, 3.47, 43.92], [-1.13, 0.62, 43.92], [-8.56, 1.24, 42.07], [-7.89, -5.56, 42.07], [-9.8, 3.39, 40.71], [-6.93, 2.9, 40.71], [-8.71, 1.98, 40.31], [-8.46, -6.05, 40.32], [-1.77, -1.43, 39.57], [-8.5, 5.48, 39.56], [-8.23, 2.76, 38.46], [-8.56, -6.96, 38.46], [-1.3, -0.63, 37.71], [-8.6, 4.57, 37.7], [-2.38, 9.22, 37.32], [-6.87, 4.97, 37.31], [-9.28, 4.06, 35.98], [-1.48, 0.15, 35.97], [-8.38, -5.01, 34.64], [-9.3, 1.12, 34.64], [-9.46, 4.85, 34.24], [-7.57, 1.52, 34.25], [-7.94, 3.34, 33.5], [-2.2, 11.18, 33.49], [-6.8, -5.64, 32.39], [-7.66, 0.62, 32.38], [-7.46, 4.13, 31.63], [-2.29, 10.27, 31.7], [-0.96, 0.81, 31.25], [-9.26, 3.17, 31.25], [-2.95, 9.58, 30.02], [-7.67, 4.83, 29.89], [-7.49, 2.55, 27.9], [-9.94, 3.95, 28.27], [-2.76, 10.26, 28.32], [-8.06, 4.43, 28.06], [-10.13, 1.44, 27.69], [-9.18, -4.75, 27.56]], "largest_force_eV_per_A": 0.037}, "run_times": ["structure search with the learned potential PET-MAD and D3 (273 atoms): 528 s on 16 vCPUs (AMD EPYC).", "r²SCAN+rVV10 potentials and edges of a bulk crystal in our DFT code, 2 runs (5 to 14 atoms): 8 to 9 s each on 16 vCPUs (AMD EPYC, Intel Xeon).", "HSE06 band edges of a bulk crystal in our DFT code, 2 runs (5 to 14 atoms): 8 to 10 s each on 16 vCPUs (AMD EPYC).", "r²SCAN+rVV10 relaxation of a slab in our DFT code, 3 runs (105 to 273 atoms): 66 to 999 s each on 16 vCPUs (AMD EPYC, Intel Xeon).", "r²SCAN+rVV10 single point of a slab in our DFT code, 3 runs (105 to 273 atoms): 84 to 464 s each on 16 vCPUs (AMD EPYC, Intel Xeon)."]}